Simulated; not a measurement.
{"series": "Wet etching by water, helped by H₃PO₄, with 3 further water molecules: Si–SiH₃, with F or SiH₃ on the centre", "what_changes": "the number of SiH₃ groups on the centre", "about": "These values are gathered from the members' own records, and the series may have further members that aren't given here. A pair of members is compared in the methods that have both. The methods disagree on it if two put it in opposite orders, each by more than any stated margin, and it's otherwise too close to tell if one is within that margin. Signs are counted likewise. A percentage is null where the mean size is within the margin. Agreement between methods doesn't show that they're right.", "quantities": [{"quantity": "the free-energy barrier at 25 °C, in kJ/mol, as the largest rise from the separate reactants, their complex or an intermediate", "methods_and_checks": ["Each cluster is a free molecule, whose name gives the bond that breaks after a dash, or as atoms 1 and 2 of its SMILES, and one step's rate isn't a film's etch rate. The functionals' values are def2-TZVPD single points by PySCF 2.15.1, in SMD water unless another continuum is named, on B3LYP-D4's structures, which a learned potential proposed, and with B3LYP-D4's vibrations. Any CCSD(T) is Psi4 1.11's DLPNO, with MP2's correction to the basis limit and ωB97M-V's solvation. The separate reactants are the cluster alone, and the etchant with its waters, each at 1 mol/L but for water, which is pure. Every method's barrier is along the path whose top is the lowest found by ωB97M-V, though it may start from a minimum beside that path, and every method's highest free energy is on that same path, which needn't be the lowest by the other methods. These calculations missed their check against measurements. ωB97M-V's barriers are 13 kJ/mol (17%) off on average for molecules in water, and order 49 of 53 clearly different pairs rightly, but its differences are about as far off as the measured ones are large. Against films' etch rates it's 27 kJ/mol (30%) off for Si, Ge and their compounds, and 44 (54%) too low for metals' oxides. It orders only 24 of 35 clear pairs of films rightly, and wrongly makes nitride faster than silica in dilute HF, and Ge slower than Si in H₂O₂.", "Water's own path also runs in such a bath, so a barrier above water's doesn't mean that this etchant slows the step."], "members": [{"member": "SiF₃–SiH₃", "note": "Associative.", "ωB97M-V": 118.5, "PBE0-D3(BJ)": 114.8, "r²SCAN-D4": 105.2, "LC-ωPBE-D3(BJ)": 130.4, "ωB97M-V in C-PCM": 130.7}, {"member": "Si(SiH₃)F₂–SiH₃", "note": "Associative.", "ωB97M-V": 85.2, "PBE0-D3(BJ)": 84.8, "r²SCAN-D4": 80.8, "LC-ωPBE-D3(BJ)": 98.8, "ωB97M-V in C-PCM": 89.8}, {"member": "Si(SiH₃)₂F–SiH₃", "note": "Associative.", "ωB97M-V": 112.3, "PBE0-D3(BJ)": 111.7, "r²SCAN-D4": 107.8, "LC-ωPBE-D3(BJ)": 123.9, "ωB97M-V in C-PCM": 117.0}, {"member": "Si(SiH₃)₃–SiH₃", "note": "Associative.", "ωB97M-V": 173.4, "PBE0-D3(BJ)": 164.9, "r²SCAN-D4": 164.9, "LC-ωPBE-D3(BJ)": 182.3, "ωB97M-V in C-PCM": 189.0}], "agreement": {"margin": 4.0, "all methods": {"on_each_member's_sign": {"agree": 4, "disagree": 0}, "on_each_pair's_order": {"agree": 5, "disagree": 0, "too_close_to_tell": 1}}, "PBE0-D3(BJ) against ωB97M-V": {"on_each_member's_sign": {"agree": 4, "disagree": 0}, "on_each_pair's_order": {"agree": 5, "disagree": 0, "too_close_to_tell": 1}, "mean_difference": -3.3, "mean_absolute_difference_as_percent_of_the_mean_size": 2.7, "mean_absolute_difference_in_changes_between_members_as_percent_of_their_mean_size": 10.1}, "r²SCAN-D4 against ωB97M-V": {"on_each_member's_sign": {"agree": 4, "disagree": 0}, "on_each_pair's_order": {"agree": 5, "disagree": 0, "too_close_to_tell": 1}, "mean_difference": -7.68, "mean_absolute_difference_as_percent_of_the_mean_size": 6.3, "mean_absolute_difference_in_changes_between_members_as_percent_of_their_mean_size": 11.3}, "LC-ωPBE-D3(BJ) against ωB97M-V": {"on_each_member's_sign": {"agree": 4, "disagree": 0}, "on_each_pair's_order": {"agree": 6, "disagree": 0}, "mean_difference": 11.5, "mean_absolute_difference_as_percent_of_the_mean_size": 9.4, "mean_absolute_difference_in_changes_between_members_as_percent_of_their_mean_size": 5.3}, "ωB97M-V in C-PCM against ωB97M-V": {"on_each_member's_sign": {"agree": 4, "disagree": 0}, "on_each_pair's_order": {"agree": 6, "disagree": 0}, "mean_difference": 9.27, "mean_absolute_difference_as_percent_of_the_mean_size": 7.6, "mean_absolute_difference_in_changes_between_members_as_percent_of_their_mean_size": 15.0}}}, {"quantity": "the path's highest free energy above the separate reactants at 25 °C, in kJ/mol", "methods_and_checks": ["Each cluster is a free molecule, whose name gives the bond that breaks after a dash, or as atoms 1 and 2 of its SMILES, and one step's rate isn't a film's etch rate. The functionals' values are def2-TZVPD single points by PySCF 2.15.1, in SMD water unless another continuum is named, on B3LYP-D4's structures, which a learned potential proposed, and with B3LYP-D4's vibrations. Any CCSD(T) is Psi4 1.11's DLPNO, with MP2's correction to the basis limit and ωB97M-V's solvation. The separate reactants are the cluster alone, and the etchant with its waters, each at 1 mol/L but for water, which is pure. Every method's barrier is along the path whose top is the lowest found by ωB97M-V, though it may start from a minimum beside that path, and every method's highest free energy is on that same path, which needn't be the lowest by the other methods. These calculations missed their check against measurements. ωB97M-V's barriers are 13 kJ/mol (17%) off on average for molecules in water, and order 49 of 53 clearly different pairs rightly, but its differences are about as far off as the measured ones are large. Against films' etch rates it's 27 kJ/mol (30%) off for Si, Ge and their compounds, and 44 (54%) too low for metals' oxides. It orders only 24 of 35 clear pairs of films rightly, and wrongly makes nitride faster than silica in dilute HF, and Ge slower than Si in H₂O₂.", "Water's own path also runs in such a bath, so a barrier above water's doesn't mean that this etchant slows the step."], "members": [{"member": "SiF₃–SiH₃", "ωB97M-V": 118.5, "PBE0-D3(BJ)": 114.8, "r²SCAN-D4": 105.2, "LC-ωPBE-D3(BJ)": 130.4, "ωB97M-V in C-PCM": 130.7}, {"member": "Si(SiH₃)F₂–SiH₃", "ωB97M-V": 85.2, "PBE0-D3(BJ)": 84.8, "r²SCAN-D4": 80.8, "LC-ωPBE-D3(BJ)": 98.8, "ωB97M-V in C-PCM": 89.8}, {"member": "Si(SiH₃)₂F–SiH₃", "ωB97M-V": 112.3, "PBE0-D3(BJ)": 111.7, "r²SCAN-D4": 107.8, "LC-ωPBE-D3(BJ)": 123.9, "ωB97M-V in C-PCM": 117.0}, {"member": "Si(SiH₃)₃–SiH₃", "ωB97M-V": 173.4, "PBE0-D3(BJ)": 164.9, "r²SCAN-D4": 164.9, "LC-ωPBE-D3(BJ)": 182.3, "ωB97M-V in C-PCM": 189.0}], "agreement": {"margin": 4.0, "all methods": {"on_each_member's_sign": {"agree": 4, "disagree": 0}, "on_each_pair's_order": {"agree": 5, "disagree": 0, "too_close_to_tell": 1}}, "PBE0-D3(BJ) against ωB97M-V": {"on_each_member's_sign": {"agree": 4, "disagree": 0}, "on_each_pair's_order": {"agree": 5, "disagree": 0, "too_close_to_tell": 1}, "mean_difference": -3.3, "mean_absolute_difference_as_percent_of_the_mean_size": 2.7, "mean_absolute_difference_in_changes_between_members_as_percent_of_their_mean_size": 10.1}, "r²SCAN-D4 against ωB97M-V": {"on_each_member's_sign": {"agree": 4, "disagree": 0}, "on_each_pair's_order": {"agree": 5, "disagree": 0, "too_close_to_tell": 1}, "mean_difference": -7.68, "mean_absolute_difference_as_percent_of_the_mean_size": 6.3, "mean_absolute_difference_in_changes_between_members_as_percent_of_their_mean_size": 11.3}, "LC-ωPBE-D3(BJ) against ωB97M-V": {"on_each_member's_sign": {"agree": 4, "disagree": 0}, "on_each_pair's_order": {"agree": 6, "disagree": 0}, "mean_difference": 11.5, "mean_absolute_difference_as_percent_of_the_mean_size": 9.4, "mean_absolute_difference_in_changes_between_members_as_percent_of_their_mean_size": 5.3}, "ωB97M-V in C-PCM against ωB97M-V": {"on_each_member's_sign": {"agree": 4, "disagree": 0}, "on_each_pair's_order": {"agree": 6, "disagree": 0}, "mean_difference": 9.27, "mean_absolute_difference_as_percent_of_the_mean_size": 7.6, "mean_absolute_difference_in_changes_between_members_as_percent_of_their_mean_size": 15.0}}}]}